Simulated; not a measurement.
{"material": "amorphous Ge₂₃Ga₁₄S₆₃", "family": "chalcogenide glasses", "design": {"Ge": 23, "As": 0, "Sb": 0, "Si": 0, "Ga": 14, "chalcogens": {"S": 100}}, "nominal_atomic_percent": {"Ge": 23, "Ga": 14, "S": 63.0}, "method": "One small cell of this glass, which a learned potential quenched from the melt. r²SCAN-D3 in the DFT code relaxed the atoms without spin, in a cell whose volume the potential had set, and HSE06 was run on the result. A gap lies between a cell's highest filled and lowest empty levels at Γ. The gap without tail states leaves about four orbitals per hundred atoms out of each band. The formation energy is from the elements' crystals, with no correction. The quench is many orders of magnitude faster than any real melt's, and the glass has no hydrogen or pores, so a deposited film may be denser or lighter. This composition may crystallise or unmix when it is really melted. In tests r²SCAN-D3 lowered the potential's resting cells by 20 to 75 meV/atom, so the potential's structures are approximate.", "check_against_measurements": "None of these values has been checked against measurements.", "atoms_in_the_cell": {"Ga": 10, "Ge": 18, "S": 49}, "shows_crystalline_order": false, "formation_energy_ev_per_atom": -0.419, "r2scan_gap_ev": 1.29, "r2scan_gap_without_tail_states_ev": 2.416, "hse06_gap_ev": 1.97, "hse06_gap_without_tail_states_ev": 3.121, "relaxation": {"converged": true, "steps": 24, "energy_change_ev": -3.983, "largest_force_left_ev_per_angstrom": 0.037}, "structure_from_the_learned_potential": {"cubic_cell_side_angstrom": 12.592, "positions_angstrom": {"Ga": [[1.501, 7.584, 0.026], [2.655, 8.319, 9.669], [2.206, 11.957, 9.485], [11.933, 10.411, 0.761], [10.88, 9.647, 4.247], [4.207, 7.297, 3.823], [9.531, 7.121, 6.783], [1.334, 8.988, 3.31], [1.059, 2.479, 8.736], [8.547, 9.951, 7.392]], "Ge": [[10.313, 7.61, 1.325], [12.035, 9.496, 7.658], [4.385, 4.624, 5.321], [4.634, 1.222, 4.272], [2.998, 1.886, 11.521], [7.686, 1.949, 0.225], [10.625, 4.085, 7.969], [10.963, 12.389, 10.407], [5.462, 10.24, 9.002], [5.012, 3.999, 12.347], [7.26, 12.412, 10.9], [0.486, 5.597, 9.785], [4.14, 10.815, 4.375], [5.516, 6.877, 10.505], [8.245, 1.254, 3.431], [9.651, 12.418, 5.546], [7.108, 4.889, 7.843], [7.648, 9.579, 0.314]], "S": [[4.057, 6.737, 8.883], [4.935, 12.299, 5.897], [9.389, 1.455, 1.533], [8.575, 3.218, 7.796], [11.887, 12.44, 12.469], [4.629, 2.996, 10.387], [10.074, 10.006, 2.076], [5.206, 3.832, 7.283], [6.401, 9.332, 7.294], [7.08, 4.023, 0.601], [1.631, 4.608, 8.199], [2.778, 9.111, 11.703], [7.513, 6.287, 6.252], [1.295, 10.596, 1.778], [11.863, 8.395, 12.239], [5.826, 12.42, 9.204], [9.005, 12.123, 7.643], [3.104, 12.266, 11.546], [10.919, 5.002, 9.992], [5.985, 9.088, 10.888], [4.683, 6.213, 12.467], [6.367, 2.425, 3.508], [8.779, 10.791, 11.044], [12.207, 7.891, 4.224], [0.537, 7.724, 9.028], [5.508, 9.185, 3.76], [3.275, 10.166, 8.341], [3.867, 12.356, 2.748], [11.658, 11.58, 5.143], [11.636, 2.128, 7.725], [11.176, 5.633, 6.46], [2.416, 7.237, 2.279], [0.057, 10.901, 9.525], [9.022, 8.903, 5.324], [5.534, 5.442, 3.603], [8.005, 11.76, 4.117], [9.727, 1.963, 4.936], [1.429, 5.487, 11.769], [8.337, 1.775, 10.699], [3.127, 2.82, 4.721], [0.878, 2.328, 11.019], [9.902, 8.536, 8.606], [2.316, 9.896, 5.169], [8.534, 7.54, 12.428], [7.362, 5.76, 9.917], [2.63, 1.034, 8.088], [3.519, 2.82, 0.923], [6.211, 0.279, 0.262], [3.201, 6.449, 5.711]]}}, "structure_relaxed_by_dft": {"cubic_cell_side_angstrom": 12.592, "positions_angstrom": {"Ga": [[1.719, 7.349, 0.22], [2.443, 8.609, 9.808], [2.691, 12.439, 9.484], [0.452, 10.224, 0.15], [10.679, 9.9, 4.289], [4.315, 7.175, 3.711], [9.374, 7.036, 6.561], [1.398, 8.976, 3.298], [0.959, 2.653, 8.766], [8.277, 9.889, 7.18]], "Ge": [[10.811, 8.167, 1.869], [11.726, 9.208, 7.684], [4.415, 4.559, 5.051], [4.675, 1.129, 4.118], [2.944, 2.21, 11.555], [8.163, 1.773, 0.124], [10.535, 4.187, 8.076], [10.629, 11.666, 10.615], [5.388, 10.18, 9.02], [5.21, 4.041, 12.182], [7.499, 12.093, 10.899], [0.432, 5.715, 9.822], [4.111, 10.762, 4.263], [5.414, 7.031, 10.419], [8.337, 1.414, 3.443], [9.616, 12.542, 5.594], [6.955, 4.898, 7.616], [7.869, 9.122, 1.576]], "S": [[3.747, 6.964, 9.038], [5.034, 12.201, 5.732], [9.692, 1.781, 1.684], [8.463, 3.357, 8.131], [11.913, 12.106, 12.283], [4.51, 3.214, 10.253], [10.001, 10.245, 2.049], [5.261, 3.646, 6.939], [6.14, 9.158, 7.277], [7.429, 3.837, 12.588], [1.444, 4.778, 8.142], [2.507, 9.35, 11.975], [7.375, 6.251, 5.988], [0.906, 10.82, 2.211], [11.987, 8.105, 12.589], [6.006, 12.302, 9.284], [8.654, 12.072, 7.498], [3.184, 12.573, 11.604], [10.89, 5.144, 10.092], [5.778, 9.206, 10.975], [5.095, 6.278, 12.508], [6.357, 2.317, 3.148], [8.834, 10.315, 10.927], [11.898, 7.961, 3.87], [0.272, 8.002, 9.531], [5.443, 9.122, 3.488], [3.15, 10.395, 8.517], [3.804, 12.294, 2.651], [11.616, 11.645, 5.241], [11.492, 2.21, 7.923], [11.078, 5.608, 6.425], [2.256, 7.078, 2.386], [11.906, 11.272, 8.881], [8.85, 8.907, 5.153], [5.51, 5.326, 3.248], [8.124, 11.889, 4.0], [9.633, 2.111, 5.093], [1.631, 5.466, 11.692], [9.126, 1.078, 10.622], [3.174, 2.734, 4.533], [0.824, 2.461, 11.032], [9.586, 8.414, 8.432], [2.373, 9.727, 5.187], [8.925, 7.057, 1.728], [7.103, 5.836, 9.687], [2.416, 1.196, 7.842], [3.707, 3.049, 0.902], [6.643, 0.15, 0.251], [3.289, 6.394, 5.561]]}}, "run_times": ["a learned potential's quench at 0.5 K/ps in LAMMPS, 4 melts to a run, 4 runs (400 atoms): 6,430 to 8,689 s each on 4 vCPUs (AMD EPYC).", "a learned potential's quench of 6 small cells in LAMMPS (83 atoms): 437 s on 4 vCPUs (AMD EPYC).", "r²SCAN-D3 relaxation, 6 runs (77 to 83 atoms): 106 to 295 s each on 16 vCPUs (Intel Xeon).", "r²SCAN-D3 single point, 6 runs (77 to 83 atoms): 9 to 19 s each on 16 vCPUs (Intel Xeon).", "HSE06 single point, 6 runs (77 to 83 atoms): 16 to 39 s each on 16 vCPUs (Intel Xeon)."]}